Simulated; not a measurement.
{"material": "amorphous Si₆₉Sr₃₁ oxynitride with 31% N", "family": "silicate, aluminate and oxynitride glasses", "design": {"Al": 0, "Mg": 0, "Sr": 31, "La": 0, "Y": 0, "Sc": 0, "Ta": 0, "Ti": 0, "nitrogen": 31}, "nominal_atomic_percent": {"Si": 28.01, "Sr": 12.59, "O": 40.99, "N": 18.41}, "method": "One small cell of this glass, which a learned potential quenched from the melt. r²SCAN in the DFT code relaxed the atoms without spin, in a cell whose volume the potential had set, and HSE06 was run on the result. A gap lies between a cell's highest filled and lowest empty levels at Γ, so tail and defect states count. The formation energy is from the elements' crystals and O₂ and N₂ molecules, with no correction. The quench is many orders of magnitude faster than any real melt's, and the glass has no hydrogen or pores, so a deposited film may be denser or lighter. This composition may crystallise, unmix or lose nitrogen when it is really melted.", "check_against_measurements": "None of these values has been checked against measurements.", "atoms_in_the_cell": {"N": 16, "O": 34, "Si": 24, "Sr": 10}, "shows_crystalline_order": false, "formation_energy_ev_per_atom": -2.402, "r2scan_gap_ev": 3.145, "hse06_gap_ev": 4.021, "relaxation": {"converged": true, "steps": 12, "energy_change_ev": -0.235, "largest_force_left_ev_per_angstrom": 0.047}, "structure_from_the_learned_potential": {"cubic_cell_side_angstrom": 10.589, "positions_angstrom": {"N": [[3.972, 1.255, 3.75], [3.831, 2.852, 1.367], [5.954, 4.354, 7.302], [2.95, 7.7, 2.535], [7.397, 7.655, 4.954], [4.788, 9.803, 9.213], [8.412, 3.073, 5.955], [5.114, 7.972, 0.645], [10.551, 3.708, 4.16], [5.748, 7.132, 3.165], [5.142, 0.25, 1.397], [4.858, 6.794, 8.539], [7.313, 9.679, 2.979], [3.02, 1.54, 9.756], [4.838, 6.466, 5.755], [8.452, 7.198, 2.187]], "O": [[0.491, 1.68, 0.702], [7.55, 1.608, 2.231], [5.788, 8.923, 6.91], [8.058, 7.623, 7.679], [2.09, 4.515, 2.604], [3.182, 4.952, 7.424], [3.132, 2.898, 5.747], [1.2, 10.106, 10.009], [9.458, 9.255, 9.199], [0.558, 9.064, 2.992], [0.744, 3.603, 6.834], [5.861, 2.555, 5.317], [0.624, 6.477, 3.482], [3.239, 0.415, 7.301], [0.787, 9.825, 7.427], [9.977, 1.137, 8.724], [0.419, 7.262, 1.043], [3.116, 8.475, 7.537], [2.146, 9.593, 5.305], [2.555, 0.435, 1.607], [8.81, 6.934, 10.119], [0.145, 7.145, 8.23], [4.433, 3.978, 3.713], [4.334, 5.523, 1.502], [1.986, 5.239, 5.176], [7.098, 10.084, 0.273], [6.852, 4.937, 4.684], [4.767, 3.835, 9.648], [5.3, 1.726, 8.237], [9.658, 5.511, 6.036], [8.163, 9.892, 6.42], [9.511, 4.917, 0.965], [2.153, 4.146, 10.063], [7.347, 3.015, 9.276]], "Si": [[9.915, 3.966, 5.774], [7.349, 8.504, 6.442], [9.323, 7.65, 8.738], [6.879, 3.802, 5.913], [7.323, 7.991, 3.151], [0.086, 10.313, 8.797], [1.089, 4.919, 3.827], [6.808, 0.228, 1.833], [5.391, 9.549, 0.246], [9.467, 6.514, 1.053], [4.741, 5.691, 7.214], [4.338, 2.622, 4.649], [4.068, 0.714, 8.673], [2.316, 9.743, 6.873], [2.239, 4.14, 6.346], [3.383, 3.162, 10.306], [3.661, 4.255, 2.312], [1.773, 0.868, 0.217], [4.705, 8.398, 8.082], [3.953, 1.252, 2.068], [6.103, 6.431, 4.725], [1.278, 7.681, 2.507], [5.91, 3.239, 8.62], [4.441, 7.171, 1.97]], "Sr": [[6.349, 5.968, 10.328], [1.37, 0.732, 3.792], [8.415, 3.916, 2.844], [2.276, 6.479, 9.351], [10.282, 3.367, 9.687], [9.544, 9.594, 1.248], [7.697, 0.921, 4.748], [7.62, 0.589, 8.574], [10.425, 7.611, 5.598], [4.288, 9.001, 4.427]]}}, "structure_relaxed_by_dft": {"cubic_cell_side_angstrom": 10.589, "positions_angstrom": {"N": [[4.065, 1.29, 3.754], [3.851, 2.855, 1.401], [5.946, 4.392, 7.34], [2.897, 7.594, 2.492], [7.387, 7.66, 4.932], [4.686, 9.786, 9.189], [8.412, 3.058, 5.955], [5.11, 7.977, 0.655], [10.585, 3.619, 4.177], [5.705, 7.157, 3.184], [5.19, 0.272, 1.333], [4.738, 6.837, 8.501], [7.356, 9.671, 2.903], [3.009, 1.553, 9.831], [4.807, 6.479, 5.744], [8.379, 7.151, 2.134]], "O": [[0.565, 1.666, 0.862], [7.619, 1.584, 2.158], [5.917, 8.922, 6.973], [8.171, 7.612, 7.618], [2.12, 4.468, 2.637], [3.156, 4.939, 7.427], [3.098, 2.931, 5.688], [1.224, 10.084, 10.126], [9.53, 9.184, 9.227], [0.516, 8.972, 2.995], [0.722, 3.624, 6.832], [5.85, 2.6, 5.379], [0.547, 6.385, 3.424], [3.16, 0.581, 7.357], [0.862, 9.758, 7.535], [10.036, 1.087, 8.824], [0.365, 7.22, 1.01], [3.267, 8.642, 7.145], [1.999, 9.938, 5.256], [2.631, 0.4, 1.673], [8.787, 6.856, 10.073], [0.192, 7.04, 8.247], [4.479, 4.025, 3.729], [4.366, 5.509, 1.491], [1.949, 5.263, 5.172], [7.09, 10.034, 0.19], [6.868, 4.959, 4.731], [4.757, 3.824, 9.661], [5.312, 1.711, 8.29], [9.625, 5.505, 5.931], [8.232, 9.899, 6.345], [9.502, 4.867, 0.979], [2.154, 4.165, 10.143], [7.349, 3.007, 9.275]], "Si": [[9.905, 3.955, 5.767], [7.431, 8.506, 6.417], [9.382, 7.586, 8.732], [6.897, 3.829, 5.954], [7.295, 7.991, 3.129], [0.142, 10.263, 8.887], [1.084, 4.874, 3.823], [6.86, 0.217, 1.753], [5.376, 9.54, 0.2], [9.415, 6.467, 1.032], [4.686, 5.695, 7.2], [4.361, 2.668, 4.653], [4.037, 0.753, 8.714], [2.294, 9.928, 6.805], [2.209, 4.159, 6.336], [3.386, 3.174, 10.357], [3.695, 4.261, 2.335], [1.811, 0.837, 0.32], [4.696, 8.44, 8.0], [4.026, 1.246, 2.074], [6.092, 6.435, 4.73], [1.225, 7.608, 2.478], [5.91, 3.24, 8.644], [4.433, 7.153, 1.955]], "Sr": [[6.316, 6.012, 10.247], [1.37, 1.13, 3.728], [8.403, 3.944, 2.88], [2.256, 6.486, 9.511], [10.348, 3.325, 9.787], [9.552, 9.534, 1.289], [7.55, 0.893, 4.702], [7.687, 0.609, 8.541], [10.396, 7.585, 5.551], [4.01, 8.741, 4.547]]}}, "run_times": ["a learned potential's quench at 7 K/ps in LAMMPS, 4 melts to a run, 4 runs (401 to 402 atoms): 2,771 to 4,075 s each on 4 vCPUs (AMD EPYC).", "a learned potential's quench of 6 small cells in LAMMPS (79 atoms): 258 s on 4 vCPUs (AMD EPYC).", "r²SCAN relaxation, 6 runs (76 to 84 atoms): 38 to 165 s each on 16 vCPUs (Intel Xeon).", "r²SCAN single point, 6 runs (76 to 84 atoms): 8 to 18 s each on 16 vCPUs (Intel Xeon).", "HSE06 single point, 6 runs (76 to 84 atoms): 19 to 53 s each on 16 vCPUs (Intel Xeon)."]}